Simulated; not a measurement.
{"title": "N dissolved in ZrC, between its sites and at its vacancies", "series": ["Light impurities in ZrC, at C vacancies", "Light impurities in ZrC, at Zr vacancies", "Light impurities in ZrC, between the sites", "N in conducting carbides, at vacancies", "N in conducting carbides, between the sites"], "method": "Plane-wave PAW DFT in VASP 6.6.1, in a neutral periodic cell of the ideal crystal, of fixed size, with no spin–orbit coupling. The supercells have no spin, though PBEsol tested the guest's main structures for a moment. The learned potentials PET-OMat-S 1.0 and PET-MAD-S 1.6 proposed structures and shaped the optimiser's steps, and give none of the values. r²SCAN relaxed them with quicker settings: a coarse 2×2×2 k-mesh, a smearing of 0.2 eV, a cutoff of 400 eV, and softer PAW datasets, some with fewer semicore shells. Those also gave the guest's force constants, by central differences with the host held still. Its final energies are single points at 500 eV, with the recommended or harder datasets, on a 5×5×5 mesh in the coarse mesh's density (Harris's energy), extrapolated from a smearing of 0.1 eV to none. For those each structure was given any symmetry that it had within 0.1 Å, and stretched to those datasets' lattice, which was relaxed at 800 eV. r²SCAN+rVV10, PBEsol and RPBE gave single points at those structures on the coarse mesh, stretched to each one's own lattice (for r²SCAN+rVV10 only to first order, by the pressure), and take r²SCAN's correction for the mesh and its force constants. Each relaxed its own gases and elements.", "search": "Each potential relaxed the guest from starts all over the crystal and within 2.8 Å of each vacancy, and shook the lowest forms. Forms with a neighbour of another element in the vacancy, and the guest at that neighbour's site, were also sought. r²SCAN screened the unlike low ones by single points, and relaxed the likeliest. A lower form can be missed, and the guest meets no other defect or guest. Twenty random cases were searched again, harder and from another seed but with the same potentials. They gave no lower interstitial, and one trap that was 0.04 eV lower. ", "definitions": "A solution energy is that of putting one guest atom in the crystal, in the lowest form found, and is positive where that costs energy. It's static unless it has the zero-point energies, of the guest and the gas alone. At a vacancy the guest may take the empty site or lie beside it, and the removed atom joins its own pure element (diamond; hexagonal close-packed Zr), so those energies are lower in a crystal that is poor in that element, and the sites are not for one equilibrium. A binding energy is that gained when an interstitial guest meets a vacancy that is already there. A solubility is the guests per host atom in equilibrium with 1 bar of each named gas, for an ideal gas and guests that don't meet. Above about −2 it only says how far the guest's activity must fall for the solution to be dilute, and any compound that the guest forms with the host would cap it. Values at a temperature count the guest's own harmonic vibrations and its equivalent places, but not the host's vibrations, expansion, melting or changes of phase, which can be worth a decade or two. A relaxation volume is the defect's swelling of the crystal at a fixed shape: the rise in the cell's pressure times its volume, over the bulk modulus for an even scaling of the perfect crystal. A free crystal's can differ much where the crystal is anisotropic or its atoms shift under pressure, and a small one even in sign. The strain energy is roughly what the even swelling would release, and hasn't been taken off.", "known_errors": "We found no sound measurement for this sort of guest and host, so these values are unchecked. In tests, a still finer mesh moved solution and binding energies by up to 0.07 eV (6%) in eight cases, harder datasets at 600 eV by up to 0.04 eV (1%) in six, and a self-consistent density moved five solution energies by up to 0.03 eV (1%). Seventeen metals' vacancies were within 3% of a second program's. The fine mesh's own correction can be 0.6 eV (20 to 60%), so the other methods, which borrow it, aren't wholly independent. The cell's size wasn't tested. Relaxation volumes come from the coarse mesh, and were up to 12% off for five interstitials, and probably about 20% for copper's vacancy, though one doubtful test gave 50%.", "doubts": ["Some of these results are doubtful; see the notes after them."], "host": {"name": "ZrC", "structure": "rock salt", "space_group": "Fm-3m (225)", "r²SCAN lattice constants, Å": [4.712, 4.712, 4.712], "r²SCAN bulk modulus, under a uniform stretch with no relaxation, GPa": 230, "supercell": "128 sites, about 13 Å or more from their images", "formation energy, eV per atom": {"r²SCAN": -1.06, "r²SCAN+rVV10": -1.07, "PBEsol": -0.93, "RPBE": -0.92}, "r²SCAN mean Bader charges, e": {"Zr": 1.97, "C": -1.97}}, "forms": {"as an interstitial": {"solution energy, eV": {"from N₂ gas": {"static": {"r²SCAN": 1.14, "r²SCAN+rVV10": 1.07, "PBEsol": 1.12, "RPBE": 1.64}, "with zero-point energies": {"r²SCAN": 1.15, "r²SCAN+rVV10": 1.08, "PBEsol": 1.13, "RPBE": 1.65}}, "from NH₃, leaving H₂": {"static": {"r²SCAN": 2.13, "r²SCAN+rVV10": 2.06, "PBEsol": 2.35, "RPBE": 2.46}, "with zero-point energies": {"r²SCAN": 1.7, "r²SCAN+rVV10": 1.63, "PBEsol": 1.93, "RPBE": 2.04}}}, "agreement": "r²SCAN, r²SCAN+rVV10, PBEsol and RPBE put the static solution energy from N₂ gas from 1.07 to 1.64 eV, a spread of 50% of r²SCAN's value.", "log₁₀ of the solubility in this form": {"under N₂": {"100 °C": {"r²SCAN": -18.5, "r²SCAN+rVV10": -17.5, "PBEsol": -18.3, "RPBE": -25.3}, "400 °C": {"r²SCAN": -11.6, "r²SCAN+rVV10": -11.0, "PBEsol": -11.5, "RPBE": -15.3}, "800 °C": {"r²SCAN": -8.3, "r²SCAN+rVV10": -7.9, "PBEsol": -8.3, "RPBE": -10.6}}, "under NH₃ and H₂": {"100 °C": {"r²SCAN": -21.8, "r²SCAN+rVV10": -20.9, "PBEsol": -24.9, "RPBE": -26.3}, "400 °C": {"r²SCAN": -10.8, "r²SCAN+rVV10": -10.3, "PBEsol": -12.6, "RPBE": -13.4}, "800 °C": {"r²SCAN": -5.5, "r²SCAN+rVV10": -5.2, "PBEsol": -6.7, "RPBE": -7.1}}}, "r²SCAN's lowest form": {"form": "The guest is on a site of C, 0.1 Å from its centre. An atom of C (3.8 Å from the guest) lies off the sites, or shares one.", "guest's nearest atoms' distances, Å": {"Zr": [2.14, 2.27, 2.36, 2.4, 2.41, 2.41]}, "guest's Bader charge, e": -1.83, "guest's Bader volume, Å³": 12.9, "quanta of the guest's vibrations, meV": [52, 54, 72], "relaxation volume, Å³": 8.3, "strain energy of the fixed cell, eV": 0.03, "atoms around the guest (x y z from it, Å)": "Zr 0.25 -2.13 0.00; Zr -0.02 2.27 0.00; Zr -2.36 -0.04 0.00; Zr 2.40 -0.04 0.00; Zr -0.01 -0.06 2.41; Zr -0.01 -0.06 -2.41; C 2.32 2.26 0.00; C -2.38 2.22 0.00; C -0.03 2.26 2.36; C -0.03 2.26 -2.36; C 2.34 -0.08 2.36; C 2.34 -0.08 -2.36; C -2.36 -0.11 -2.34; C -2.36 -0.11 2.34; C 0.01 -2.40 -2.37; C 0.01 -2.40 2.37; C 2.41 -2.42 0.00; C -2.17 -2.64 0.00"}, "other low forms": [{"static energy over that form, eV": {"r²SCAN": 0.04, "r²SCAN+rVV10": 0.04, "PBEsol": 0.08, "RPBE": 0.04}, "in r²SCAN": {"form": "The guest is on a site of C, 0.05 Å from its centre. An atom of C (3.0 Å from the guest) lies off the sites, or shares one.", "guest's nearest atoms' distances, Å": {"Zr": [2.35, 2.35, 2.35, 2.39, 2.39, 2.41], "C": [2.98]}, "guest's Bader charge, e": -1.82, "guest's Bader volume, Å³": 13.4, "quanta of the guest's vibrations, meV": [53, 54, 54], "relaxation volume, Å³": 8.6, "strain energy of the fixed cell, eV": 0.03, "atoms around the guest (x y z from it, Å)": "Zr -2.35 -0.03 -0.03; Zr -0.01 -0.02 2.35; Zr -0.01 2.35 -0.02; Zr -0.03 -2.39 -0.06; Zr -0.03 -0.06 -2.39; Zr 2.39 0.25 0.25; C 2.43 -1.21 -1.21; C 2.37 -2.18 -0.23; C 2.37 -0.23 -2.18; C 0.00 2.33 2.33; C -2.34 2.32 -0.03; C -2.34 -0.03 2.32; C 0.03 2.29 -2.37; C 0.03 -2.37 2.29; C -2.31 -0.04 -2.38; C -2.31 -2.38 -0.04; C 2.36 -0.01 2.41; C 2.36 2.41 -0.01; C -0.01 -2.42 -2.42"}}, {"static energy over that form, eV": {"r²SCAN": 0.17, "r²SCAN+rVV10": 0.17, "PBEsol": 0.47, "RPBE": 0.24}, "in r²SCAN": {"form": "The guest is on a site of C, 0.03 Å from its centre. Site with no atom of its own within 0.7 Å: C (3.3 Å from the guest). An atom of C (3.4 Å from the guest) lies off the sites, or shares one. An atom of C (3.4 Å from the guest) lies off the sites, or shares one.", "guest's nearest atoms' distances, Å": {"Zr": [2.35, 2.35, 2.38, 2.38, 2.38, 2.38]}, "guest's Bader charge, e": -1.84, "guest's Bader volume, Å³": 13.5, "quanta of the guest's vibrations, meV": [54, 54, 55], "relaxation volume, Å³": 10.6, "strain energy of the fixed cell, eV": 0.05, "atoms around the guest (x y z from it, Å)": "Zr -0.08 -2.35 0.00; Zr 2.35 0.08 0.00; Zr -0.02 0.02 2.38; Zr -0.02 0.02 -2.38; Zr -2.38 0.02 0.00; Zr -0.02 2.38 0.00; C 2.33 2.35 0.00; C -2.35 -2.33 0.00; C -0.02 2.36 2.35; C -2.36 0.02 -2.35; C -0.02 2.36 -2.35; C -2.36 0.02 2.35; C -0.03 -2.33 -2.39; C 2.33 0.03 2.39; C 2.33 0.03 -2.39; C -0.03 -2.33 2.39; C -2.37 2.37 0.00; C 2.33 -2.33 0.62; C 2.33 -2.33 -0.62"}}]}, "at the C vacancy": {"lone vacancy's formation energy, eV": {"r²SCAN": 1.14, "r²SCAN+rVV10": 1.21, "PBEsol": 0.97, "RPBE": 0.87}, "solution energy, with the making of the vacancy, eV": {"from N₂ gas": {"static": {"r²SCAN": -2.3, "r²SCAN+rVV10": -2.44, "PBEsol": -2.39, "RPBE": -1.7}, "with zero-point energies": {"r²SCAN": -2.29, "r²SCAN+rVV10": -2.43, "PBEsol": -2.39, "RPBE": -1.69}}, "from NH₃, leaving H₂": {"static": {"r²SCAN": -1.31, "r²SCAN+rVV10": -1.44, "PBEsol": -1.17, "RPBE": -0.88}, "with zero-point energies": {"r²SCAN": -1.74, "r²SCAN+rVV10": -1.88, "PBEsol": -1.59, "RPBE": -1.3}}}, "binding energy, eV": {"static": {"r²SCAN": 4.59, "r²SCAN+rVV10": 4.72, "PBEsol": 4.48, "RPBE": 4.21}, "with zero-point energies": {"r²SCAN": 4.59, "r²SCAN+rVV10": 4.72, "PBEsol": 4.48, "RPBE": 4.21}}, "agreement": "r²SCAN, r²SCAN+rVV10, PBEsol and RPBE put the static binding energy from 4.21 to 4.72 eV, a spread of 11% of r²SCAN's value.", "log₁₀ of the vacancies per host atom that would trap half of the guests": {"100 °C": {"r²SCAN": -60.8, "r²SCAN+rVV10": -62.6, "PBEsol": -59.4, "RPBE": -55.7}, "400 °C": {"r²SCAN": -33.1, "r²SCAN+rVV10": -34.1, "PBEsol": -32.4, "RPBE": -30.2}, "800 °C": {"r²SCAN": -20.2, "r²SCAN+rVV10": -20.9, "PBEsol": -19.8, "RPBE": -18.5}}, "in r²SCAN": {"form": "The guest is on a site of C, 0.0 Å from its centre.", "guest's nearest atoms' distances, Å": {"Zr": [2.36, 2.36, 2.36, 2.36, 2.36, 2.36]}, "guest's Bader charge, e": -1.83, "guest's Bader volume, Å³": 13.3, "quanta of the guest's vibrations, meV": [56, 56, 56], "relaxation volume, Å³": -1.8, "strain energy of the fixed cell, eV": 0.0, "atoms around the guest (x y z from it, Å)": "Zr -2.36 0.00 0.00; Zr 0.00 -2.36 0.00; Zr 0.00 0.00 2.36; Zr 0.00 0.00 -2.36; Zr 0.00 2.36 0.00; Zr 2.36 0.00 0.00; C 0.00 2.35 2.35; C 0.00 -2.35 -2.35; C 2.35 0.00 2.35; C 2.35 -2.35 0.00; C -2.35 0.00 -2.35; C -2.35 2.35 0.00; C 2.35 2.35 0.00; C 2.35 0.00 -2.35; C 0.00 2.35 -2.35; C -2.35 -2.35 0.00; C -2.35 0.00 2.35; C 0.00 -2.35 2.35"}}, "at the Zr vacancy": {"lone vacancy's formation energy, eV": {"r²SCAN": 8.07, "r²SCAN+rVV10": 8.36, "PBEsol": 7.74, "RPBE": 7.05}, "solution energy, with the making of the vacancy, eV": {"from N₂ gas": {"static": {"r²SCAN": 5.24, "r²SCAN+rVV10": 5.34, "PBEsol": 5.12, "RPBE": 5.08}, "with zero-point energies": {"r²SCAN": 5.25, "r²SCAN+rVV10": 5.35, "PBEsol": 5.13, "RPBE": 5.09}}, "from NH₃, leaving H₂": {"static": {"r²SCAN": 6.23, "r²SCAN+rVV10": 6.34, "PBEsol": 6.35, "RPBE": 5.9}, "with zero-point energies": {"r²SCAN": 5.8, "r²SCAN+rVV10": 5.9, "PBEsol": 5.93, "RPBE": 5.48}}}, "binding energy, eV": {"static": {"r²SCAN": 3.98, "r²SCAN+rVV10": 4.08, "PBEsol": 3.74, "RPBE": 3.6}, "with zero-point energies": {"r²SCAN": 3.98, "r²SCAN+rVV10": 4.09, "PBEsol": 3.74, "RPBE": 3.61}}, "agreement": "r²SCAN, r²SCAN+rVV10, PBEsol and RPBE put the static binding energy from 3.60 to 4.08 eV, a spread of 12% of r²SCAN's value.", "log₁₀ of the vacancies per host atom that would trap half of the guests": {"100 °C": {"r²SCAN": -52.8, "r²SCAN+rVV10": -54.3, "PBEsol": -49.7, "RPBE": -47.8}, "400 °C": {"r²SCAN": -28.8, "r²SCAN+rVV10": -29.6, "PBEsol": -27.1, "RPBE": -26.0}, "800 °C": {"r²SCAN": -17.6, "r²SCAN+rVV10": -18.2, "PBEsol": -16.6, "RPBE": -15.9}}, "the lone vacancy, in r²SCAN": "Its lowest form found isn't the plain one. Sites with no atom of their own within 0.7 Å: Zr (0.0 Å from the emptied site), C (2.4 Å from the emptied site), C (2.4 Å from the emptied site). An atom of C (1.3 Å from the emptied site) lies off the sites, or shares one. An atom of C (1.3 Å from the emptied site) lies off the sites, or shares one.", "in r²SCAN": {"form": "The guest is on a site of C, 0.21 Å from its centre. Sites with no atom of their own within 0.7 Å: Zr (2.6 Å from the guest), C (4.9 Å from the guest). An atom of C (3.0 Å from the guest) lies off the sites, or shares one. An atom of C (3.0 Å from the guest) lies off the sites, or shares one.", "guest's nearest atoms' distances, Å": {"Zr": [2.19, 2.31, 2.31, 2.31, 2.31]}, "guest's Bader charge, e": -1.73, "guest's Bader volume, Å³": 13.2, "quanta of the guest's vibrations, meV": [55, 56, 63], "relaxation volume, Å³": 2.0, "strain energy of the fixed cell, eV": 0.0, "atoms around the guest (x y z from it, Å)": "Zr 0.00 0.00 -2.19; Zr -0.02 -2.30 0.15; Zr -2.30 -0.02 0.15; Zr 2.30 0.02 0.15; Zr 0.02 2.30 0.15; C -0.91 -0.91 2.66; C 0.91 0.91 2.66; C -2.36 0.00 -2.14; C 0.00 -2.36 -2.14; C 0.00 2.36 -2.14; C 2.36 0.00 -2.14; C 2.31 -2.31 0.24; C -2.31 2.31 0.24; C 2.01 0.13 2.61; C 0.13 2.01 2.61; C -0.13 -2.01 2.61; C -2.01 -0.13 2.61; C 2.35 2.35 0.20; C -2.35 -2.35 0.20"}}}, "notes_on_the_results": {"doubts": ["In the lowest interstitial at least one of the host's atoms has left its own site, which may take a high barrier. The values assume that such an atom stays near, though it may go off altogether and leave the guest with a vacancy. By the quicker settings, the guest in the undisturbed crystal lies about 1.6 eV higher, and would have a higher solution energy, a stronger binding to vacancies and perhaps a lower barrier, by up to that much."]}, "run_times": ["a perfect crystal, relaxed in r²SCAN in VASP, 4 runs (2 atoms): 39 to 210 s each on 32 vCPUs (AMD EPYC, Intel Xeon).", "a perfect crystal, relaxed in PBEsol in VASP, 3 runs (2 atoms): 47 to 96 s each on 32 vCPUs (AMD EPYC, Intel Xeon).", "a perfect crystal, relaxed in RPBE in VASP, 3 runs (2 atoms): 35 to 82 s each on 32 vCPUs (AMD EPYC, Intel Xeon).", "a perfect crystal, relaxed in r²SCAN+rVV10 in VASP, 3 runs (2 atoms): 68 to 293 s each on 32 vCPUs (AMD EPYC).", "a reference gas, relaxed in r²SCAN in VASP, with its vibrations, 3 runs (2 to 4 atoms): 197 to 542 s each on 16 vCPUs (AMD EPYC).", "a reference gas, relaxed in PBEsol in VASP, with its vibrations, 3 runs (2 to 4 atoms): 131 to 211 s each on 16 vCPUs (AMD EPYC).", "a reference gas, relaxed in RPBE in VASP, with its vibrations, 3 runs (2 to 4 atoms): 90 to 210 s each on 16 vCPUs (AMD EPYC).", "a reference gas, relaxed in r²SCAN+rVV10 in VASP, with its vibrations, 3 runs (2 to 4 atoms): 550 to 1,448 s each on 16 vCPUs (AMD EPYC).", "single points in r²SCAN and r²SCAN+rVV10 in VASP, with Bader charges by critic2, and r²SCAN's levels on the fine mesh, 9 runs (127 to 129 atoms): 4,201 to 9,352 s each on 32 vCPUs (AMD EPYC, Intel Xeon).", "a PBEsol single point in VASP, on the coarse mesh, 9 runs (127 to 129 atoms): 688 to 1,140 s each on 16 vCPUs (AMD EPYC, Intel Xeon).", "a RPBE single point in VASP, on the coarse mesh, 9 runs (127 to 129 atoms): 857 to 2,165 s each on 16 vCPUs (AMD EPYC, Intel Xeon).", "a search for forms and paths with the learned potential PET-OMat-S 1.0, which only proposes structures (129 atoms): 2,260 s on 8 vCPUs (Intel Xeon).", "a search for forms and paths with the learned potential PET-MAD-S 1.6, which only proposes structures (129 atoms): 3,763 s on 8 vCPUs (Intel Xeon).", "the choice of the next runs, with any further paths from the learned potential PET-OMat-S 1.0, 19 runs: 4 to 440 s each on 4 vCPUs (AMD EPYC, Intel Xeon).", "a r²SCAN single point in VASP, to screen a proposed structure, 65 runs (127 to 129 atoms): 457 to 2,152 s each on 16 vCPUs (AMD EPYC, Intel Xeon).", "a r²SCAN relaxation in VASP, with the guest's force constants, 12 runs (128 to 129 atoms): 1,147 to 5,669 s each on 32 vCPUs (AMD EPYC, Intel Xeon).", "a r²SCAN search for a saddle in VASP, with the guest's force constants and a descent to its ends, 6 runs (129 atoms): 3,547 to 15,622 s each on 32 vCPUs (AMD EPYC, Intel Xeon).", "a r²SCAN search for a saddle in VASP, from an elastic band, with the guest's force constants and a descent to its ends, 3 runs (129 atoms): 15,808 to 19,402 s each on 32 vCPUs (AMD EPYC, Intel Xeon).", "PBEsol single points in VASP, with and without spin, 4 runs (128 to 129 atoms): 1,158 to 2,872 s each on 16 vCPUs (AMD EPYC, Intel Xeon).", "a search for single sites' forms with the learned potential PET-MAD-S 1.6, which only proposes structures, 2 runs (127 atoms): 390 to 514 s each on 4 vCPUs (AMD EPYC).", "a search for single sites' forms with the learned potential PET-OMat-S 1.0, which only proposes structures, 2 runs (127 atoms): 307 to 367 s each on 4 vCPUs (AMD EPYC).", "a r²SCAN relaxation in VASP, 4 runs (127 atoms): 1,384 to 2,158 s each on 32 vCPUs (AMD EPYC, Intel Xeon).", "a search for the guest's forms at a vacancy with the learned potential PET-OMat-S 1.0, which only proposes structures, 4 runs (128 atoms): 100 to 194 s each on 8 vCPUs (AMD EPYC, Intel Xeon).", "a search for the guest's forms at a vacancy with the learned potential PET-MAD-S 1.6, which only proposes structures, 2 runs (128 atoms): 193 to 481 s each on 8 vCPUs (AMD EPYC)."]}